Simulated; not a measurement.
{"formula": "Fr4Rb3F8", "space_group": "C2/m", "property": "plasma frequency and Fermi velocity", "method": {"name": "r²SCAN", "program": "The DFT code and BoltzTraP2 26.3.1", "known_error": "In our tests on 28 metals, its plasma frequencies missed the measured ones by 13% in the median and were mostly too high, most of all in the magnets Fe and FeSn, at 1.7 and 2.6 times the measured."}, "notes": ["BoltzTraP2 interpolated the bands from 1098 irreducible k-points. The sums over the Fermi surface are at 300 K, without spin–orbit coupling. The plasma frequency is Drude's, unscreened. All electrons are taken to have one mean free path λ, which isn't calculated. Correlations that make electrons heavier are left out.", "These are the figures of the magnetic order that is given, and can change much with that order.", "The remaining notes are on the crystal's structure and ground state.", "Nearly all the compounds of Fr from which the hull is built are copies of like elements' compounds, so a missing competing phase is likelier than usual.", "Without a U, r²SCAN can turn an insulating oxide or halide with moments into a metal.", "r²SCAN can give a metal moments that are too large, or that the real one lacks, and can choose the wrong order."], "caution": "The crystal's structure or ground state is in some doubt; see the notes after the results.", "structure": {"cell": {"a": 11.992, "b": 12.025, "c": 8.383, "beta": 135.75}, "sites": [["Fr", "2a", 0, 0, 0], ["Fr", "2d", 0, 0.5, 0.5], ["Fr", "4e", 0.25, 0.25, 0], ["Rb", "2b", 0, 0.5, 0], ["Rb", "4f", 0.25, 0.25, 0.5], ["F", "4g", 0, 0.2559, 0], ["F", "4h", 0, 0.2567, 0.5], ["F", "4i", 0.2779, 0, 0.0306], ["F", "4i", 0.2759, 0, 0.5195]], "relaxed_in": "r²SCAN", "starting_structure": "a guess, made by putting other elements into another crystal's structure, with its cell estimated from like compounds, by learned potentials and a fit to DFT's volumes"}, "values": {"plasma_frequency_eV": 0.52, "rms_fermi_velocity_1e5_m_per_s": 0.68, "resistivity_times_mean_free_path_1e-16_ohm_m2": 157, "lowest_plasma_frequency_eV": 0.23, "highest_plasma_frequency_eV": 0.74, "resistivity_times_mean_free_path_along_best_axis_1e-16_ohm_m2": 81.1, "resistivity_times_mean_free_path_along_worst_axis_1e-16_ohm_m2": 473, "spin_polarisation_of_current_percent": -89}, "ground_state": {"method": "r²SCAN", "program": "dft", "energy_above_hull_meV_per_atom": 72, "magnetic_order": "ferromagnetic", "kind_of_order_is_decided_in_this_method": false}, "notes_on_the_results": {"notes": ["The plasma frequency is 0.74 eV at 2° from the normal to the ab plane, 0.45 at 2° from a and 0.23 along b, with a root mean square of 0.52.", "The resistivity times λ is 81.1 × 10⁻¹⁶ Ω m² at 5° from the normal to the ab plane, 213 at 5° from a and 473 along b, with a harmonic mean of 157.", "The mean plasma frequency is 0.12 eV for the majority spin and 0.50 eV for the minority spin, which add in squares. In these sums the two spins have 0.02 and 0.59 states per eV and atom, with root-mean-square velocities of 0.92 and 0.68 × 10⁵ m/s. With one relaxation time, the current's spin polarisation is 89%, in favour of the minority spin.", "The remaining notes are on the crystal's structure and ground state.", "The magnetic order is undecided, since the lowest states are too close to rank with confidence."]}, "run_times": {"this_property": ["r²SCAN single point with band energies, 8 runs (15 atoms, 6×6×6 k-mesh, spin-polarised): from 2.8 min (bands at 63 k-points) to 11 min (bands at 549 k-points) on 16 vCPUs (Intel Xeon), summing to 45 min.", "BoltzTraP2, band interpolation and Boltzmann transport, 4 runs (15 atoms): from 3 s (12 bands, 63 irreducible k-points) to 9 s (13 bands, 1,098 irreducible k-points) on 4 vCPUs (AMD EPYC), summing to 21 s.", "Together these used 12 vCPU-hours."]}}